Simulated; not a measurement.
{"material": "P3₁21 Te(10-10) on F-43m AlAs(100)", "family": "junctions of semiconductors and insulators", "design": {"substrate": "AlAs", "film": "Te", "fit": 1}, "method": "One abrupt interface between two stoichiometric slabs in vacuum, at 0 K, with the film strained to the substrate. Indices are on the axes of each space group's standard setting. Each crystal was relaxed beforehand in r²SCAN+rVV10 in VASP. The learned potential PET-MAD ranked its faces and endings, and with D3 chose the arrangement, and but for magnetic metals and some other magnets set the film's thinning and inner displacements and each slab's far face, which DFT holds as they are. r²SCAN+rVV10 in our DFT code (PAW, 480 eV, dipole correction) relaxed up to 6 Å on each side of the interface, and the same atoms of each slab alone, for up to three pairs of endings. The values are those of the pair with the highest work of separation less the cost of its two cuts, which is the potential's less what the bare slabs gain in DFT. Band edges are those of the unstrained bulk crystals in HSE06, plus any spin–orbit shift from r²SCAN in VASP, lined up by the atoms' potentials in each slab's middle, and followed to the interface along any field there.", "check_against_measurements": {"summary": "The valence offsets were compared with published measurements on 103 pairs, whatever face was measured, and the conduction offsets on 40, many of them derived from measured gaps. They were 0.91 and 0.93 eV off (root mean square). Half of the valence offsets were within 0.38 eV, but 19 missed by over 1 eV, and the worst by 3.9 eV. Sorted afterwards, those with a face that is said to be made neutral by a partly filled plane, or with a warning of a field, did no better than predicting no change, and those with a gap of over 6 eV were about 1.2 eV off. The work and the dipole are unchecked. About a fifth of the library was added after this comparison: most of its magnets, ordered alloys and semimetals, every crystal of over 24 atoms, and those with Pr, Nd or a noble gas.", "properties": {"valence offset": {"bar": "missed, with a mean error in a change of 0.92 eV, against a bar of 0.35 and 1.76 for predicting no change", "least_change_taken_as_resolved": "0.95 eV"}, "conduction offset": {"bar": "missed, with a mean error in a change of 0.70 eV, against a bar of 0.35 and 1.42 for predicting no change", "least_change_taken_as_resolved": "0.95 eV"}}}, "known_limit": "Our DFT code often warns that a k-mesh, which is shifted off Γ, lacks the crystal's symmetry. For 107 bulk crystals with that warning, the HSE06 gaps were within 0.1 eV of VASP's. Its effect on the slabs is untested.", "warnings": ["Nothing tests how far the two crystals would react in time, or whether this interface could be grown. Other faces, endings or oxygen contents can give very different values."], "caution": "Some of these results are doubtful; see the notes after them.", "substrate": {"formula": "AlAs", "space_group": "F-43m", "lattice_lengths_A": [5.667, 5.667, 5.667], "face": "(100)", "cells_in_the_ending": 2, "outer_planes_before_relaxing": "As, Al₂ at 1.4 Å, As₂ at 2.8 Å", "on_the_relaxed_bare_face": "each element's outermost atom lies at a depth of 0.0 Å for As and 1.8 Å for Al", "hse06_gap_eV": 1.98, "r2scan_rvv10_gap_without_spin_orbit_coupling_eV": 1.76, "spin_orbit_coupling_included": true, "bare_ionisation_energy_eV": 6.66, "bare_electron_affinity_eV": 4.68}, "film": {"formula": "Te", "space_group": "P3_121", "lattice_lengths_A": [4.467, 4.467, 5.95], "face": "(10-10)", "cells_in_the_ending": 1, "outer_planes_before_relaxing": "Te, Te at 1.0 Å, Te at 2.1 Å", "note": "The lattice lengths are the unstrained crystal's, and the bare levels the strained film's.", "hse06_gap_eV": 0.41, "r2scan_rvv10_gap_without_spin_orbit_coupling_eV": 0.34, "spin_orbit_coupling_included": true, "bare_ionisation_energy_eV": 4.62, "bare_electron_affinity_eV": 4.21}, "fit": "5 cells of Te(10-10) on 8 of AlAs(100), with [0001] along [001], in 128.5 Å² and 202 atoms; the film is strained by +1.5% and −4.8% in the plane and +3.5% along its normal", "values": {"valence_offset_eV": 0.95, "conduction_offset_eV": -0.62, "work_of_separation_J_per_m2": 1.34, "shortest_distance_across_A": 2.56, "interface_dipole_eV": -1.09, "alignment": "straddling (type I), with the lower conduction edge in Te and the higher valence edge in Te"}, "standard_errors": {}, "definitions": {"valence_offset_eV": "The film's valence edge less the substrate's.", "conduction_offset_eV": "The film's conduction edge less the substrate's.", "work_of_separation_J_per_m2": "The energy to part the interface into two relaxed slabs, with the film still strained.", "shortest_distance_across_A": "The shortest distance between an atom of the substrate and one of the film.", "interface_dipole_eV": "How far joining raises the film's levels against the substrate's, from where a common vacuum level puts them."}, "search": ["the learned potential PET-MAD, with D3's dispersion, relaxed 32 placings of 2 pairs of endings, and has a work of separation of 1.25 J/m² for this one", "AlAs(100) is made neutral by a partly filled outer plane, and ends, before relaxing and in 2 cells of its face, in As, Al₂ at 1.4 Å, As₂ at 2.8 Å", "Te ends, before relaxing and in one cell of its face, in Te, Te at 1.0 Å, Te at 2.1 Å", "Te is chiral, and the search may have laid it in either hand"], "other_endings": ["in the same DFT with AlAs ending in Al, As₂ at 1.4 Å, Al₂ at 2.8 Å, which ranks 0.22 J/m² behind: valence offset +1.15 eV, conduction offset −0.42 eV, dipole +0.04 eV and work of separation 0.81 J/m², with a bare ionisation energy of 5.74 eV for AlAs and Te–Al nearest across (its joined cell's furthest atom, of Te, moved 2.69 Å; less sure, for a rearranged joined cell, a rearranged bare slab and the start of a reaction or of mixing)"], "bonding": "shortest distance across 2.56 Å (Te–Al, the film's atom first); contacts within 1.17 times their covalent radii and 0.7 Å of both atoms' shortest: Te–Al 6.2 per nm² at 2.56–2.79 Å, Te–As 4.7 per nm² at 2.59–2.85 Å", "structure": {"cell_A": [[4.007, 4.007, 0.0], [-16.029, 16.029, 0.0], [0.0, 0.0, 57.6]], "symbols": "As Al Al As As Al Al As As Al Al As As Al Al As As Al Al As As Al Al As As Al Al As As Al Al As As Al Al As As Al Al As As Al Al As As Al Al As As Al Al As As Al Al As As Al Al As As Al Al As As Al Al As As Al Al As As Al Al As As Al Al As As Al Al As As Al Al As As Al Al As As Al Al As As Al Al As As Al Al As As Al Al As As Al Al As Te Te Te Te Te Te Te Te Te Te Te Te Te Te Te Te Te Te Te Te Te Te Te Te Te Te Te Te Te Te Te Te Te Te Te Te Te Te Te Te Te Te Te Te Te Te Te Te Te Te Te Te Te Te Te Te Te Te Te Te Te Te Te Te Te Te Te Te Te Te Te Te Te Te Te Te Te Te Te Te Te Te Te Te Te Te Te Te Te Te", "substrate_atoms": 112, "positions_from_the_learned_potential_A": [[-2.0, 3.98, 6.81], [-3.48, 4.01, 8.6], [-0.53, 4.01, 8.61], [-0.0, 6.01, 9.92], [0.0, 2.0, 9.92], [-2.0, 6.03, 11.35], [2.0, 5.99, 11.35], [-2.0, 4.01, 12.76], [2.0, 4.01, 12.76], [-0.0, 0.0, 14.18], [0.0, 4.01, 14.18], [-0.0, 6.01, 15.59], [0.0, 2.0, 15.59], [-2.0, 6.01, 17.01], [-2.0, 2.0, 17.01], [-2.0, 4.01, 18.43], [2.0, 4.01, 18.43], [-0.0, 0.0, 19.84], [0.0, 4.01, 19.84], [-0.02, 6.01, 21.26], [0.01, 2.01, 21.25], [-14.03, 18.03, 22.67], [-2.0, 2.06, 22.63], [-2.02, 4.02, 24.13], [2.01, 4.06, 24.01], [3.96, 4.02, 25.48], [0.04, 4.12, 25.45], [0.6, 2.06, 26.73], [-6.01, 7.99, 6.81], [-7.49, 8.01, 8.6], [-4.53, 8.02, 8.61], [-4.01, 10.02, 9.92], [-4.0, 6.01, 9.92], [-6.01, 10.04, 11.35], [-2.0, 9.99, 11.35], [-6.01, 8.01, 12.76], [-2.0, 8.01, 12.76], [-4.01, 4.01, 14.18], [-4.01, 8.01, 14.18], [-4.01, 10.02, 15.59], [-4.01, 6.01, 15.59], [-6.01, 10.02, 17.01], [-6.01, 6.01, 17.01], [-6.01, 8.01, 18.43], [-2.0, 8.01, 18.43], [-4.01, 4.01, 19.84], [-4.01, 8.01, 19.84], [-3.97, 10.02, 21.26], [-4.02, 6.01, 21.27], [-2.02, 6.0, 22.68], [-6.0, 6.02, 22.72], [-5.98, 8.07, 24.13], [-2.0, 7.99, 24.12], [-0.01, 7.92, 25.58], [-3.98, 8.01, 25.55], [-4.58, 5.98, 26.86], [-10.02, 12.0, 6.81], [-11.5, 12.02, 8.6], [-8.54, 12.02, 8.61], [-8.01, 14.03, 9.92], [-8.01, 10.02, 9.92], [-10.02, 14.05, 11.35], [-6.01, 14.0, 11.35], [-10.02, 12.02, 12.76], [-6.01, 12.02, 12.76], [-4.01, 12.02, 14.18], [-8.01, 12.02, 14.18], [-8.01, 14.03, 15.59], [-8.01, 10.02, 15.59], [-10.02, 14.03, 17.01], [-10.02, 10.02, 17.01], [-10.02, 12.02, 18.43], [-6.01, 12.02, 18.43], [-4.01, 12.02, 19.84], [-8.01, 12.02, 19.84], [-8.0, 14.03, 21.26], [-8.0, 10.01, 21.26], [-5.98, 10.03, 22.65], [-5.99, 13.98, 22.68], [-9.99, 12.03, 23.98], [-5.98, 11.96, 24.13], [-7.98, 8.14, 25.56], [-8.06, 11.96, 25.48], [-8.51, 10.06, 27.02], [-14.02, 16.01, 6.81], [-15.51, 16.03, 8.6], [-12.55, 16.03, 8.61], [-12.02, 18.03, 9.92], [-12.02, 14.03, 9.92], [2.0, 2.03, 11.35], [-10.02, 18.01, 11.35], [-14.03, 16.03, 12.76], [-10.02, 16.03, 12.76], [-12.02, 12.02, 14.18], [-12.02, 16.03, 14.18], [-12.02, 18.03, 15.59], [-12.02, 14.03, 15.59], [-14.03, 18.03, 17.01], [-14.03, 14.03, 17.01], [-14.03, 16.03, 18.43], [-10.02, 16.03, 18.43], [-12.02, 12.02, 19.84], [-12.02, 16.03, 19.84], [-12.04, 18.02, 21.25], [-12.04, 14.03, 21.26], [-10.02, 14.06, 22.65], [-10.04, 17.98, 22.66], [-14.07, 15.98, 24.07], [-10.04, 16.02, 24.14], [-11.94, 12.05, 25.44], [-12.1, 15.87, 25.51], [-11.65, 13.96, 26.97], [-1.97, 2.05, 50.79], [-1.81, 4.64, 49.82], [0.79, 4.71, 48.67], [-3.41, 3.74, 46.71], [-0.12, 3.16, 45.65], [-0.7, 6.42, 44.58], [-1.78, 2.15, 42.71], [-1.72, 4.76, 41.64], [0.9, 4.82, 40.58], [-3.39, 3.75, 38.71], [-0.12, 3.16, 37.64], [-0.7, 6.42, 36.57], [-1.78, 2.15, 34.7], [-1.72, 4.76, 33.63], [0.86, 4.9, 32.56], [-3.88, 3.93, 30.5], [-0.33, 2.73, 29.06], [0.03, 5.96, 27.24], [-14.79, 14.87, 50.79], [1.39, 1.43, 49.82], [-12.04, 17.54, 48.67], [-0.2, 0.53, 46.71], [-12.94, 15.98, 45.65], [2.51, 3.21, 44.58], [-14.61, 14.97, 42.71], [1.48, 1.56, 41.64], [-11.92, 17.64, 40.58], [-0.18, 0.55, 38.71], [-12.94, 15.98, 37.64], [2.51, 3.21, 36.57], [-14.61, 14.97, 34.7], [1.48, 1.56, 33.63], [-11.96, 17.69, 32.56], [3.48, 4.31, 30.38], [-13.74, 16.38, 30.15], [-12.56, 18.01, 27.13], [-11.58, 11.67, 50.79], [-11.43, 14.26, 49.82], [-8.83, 14.33, 48.67], [-13.03, 13.36, 46.71], [-9.74, 12.78, 45.65], [-10.32, 16.04, 44.58], [-11.4, 11.77, 42.71], [-11.34, 14.38, 41.64], [-8.71, 14.43, 40.58], [-13.0, 13.37, 38.71], [-9.74, 12.78, 37.64], [-10.32, 16.04, 36.57], [-11.4, 11.77, 34.7], [-11.34, 14.38, 33.63], [-8.57, 14.23, 32.13], [-12.87, 13.88, 30.86], [-9.55, 12.53, 29.88], [-9.79, 17.11, 28.15], [-8.38, 8.46, 50.79], [-8.23, 11.05, 49.82], [-5.63, 11.13, 48.67], [-9.82, 10.15, 46.71], [-6.53, 9.57, 45.65], [-7.11, 12.83, 44.58], [-8.19, 8.56, 42.71], [-8.14, 11.18, 41.64], [-5.51, 11.23, 40.58], [-9.8, 10.16, 38.71], [-6.53, 9.57, 37.64], [-7.11, 12.83, 36.57], [-8.19, 8.56, 34.7], [-8.14, 11.18, 33.63], [-5.5, 11.02, 32.53], [-9.87, 10.05, 30.84], [-6.28, 10.6, 28.34], [-7.76, 14.02, 27.04], [-5.17, 5.26, 50.79], [-5.02, 7.85, 49.82], [-2.42, 7.92, 48.67], [-6.62, 6.94, 46.71], [-3.33, 6.37, 45.65], [-3.91, 9.62, 44.58], [-4.99, 5.36, 42.71], [-4.93, 7.97, 41.64], [-2.3, 8.02, 40.58], [-6.59, 6.96, 38.71], [-3.33, 6.37, 37.64], [-3.91, 9.62, 36.57], [-4.99, 5.36, 34.7], [-4.93, 7.97, 33.63], [-2.19, 8.2, 32.4], [-6.44, 8.85, 30.42], [-3.59, 6.31, 29.24], [-3.45, 10.04, 27.26]], "relaxed_positions_A": [[-2.0, 3.98, 6.81], [-3.48, 4.01, 8.6], [-0.53, 4.01, 8.61], [0.0, 6.01, 9.92], [0.0, 2.0, 9.92], [-2.0, 6.03, 11.35], [2.0, 5.99, 11.35], [-2.0, 4.01, 12.76], [2.0, 4.01, 12.76], [0.0, 0.0, 14.18], [0.0, 4.01, 14.18], [0.0, 6.01, 15.59], [0.0, 2.0, 15.59], [-2.0, 6.01, 17.01], [-2.0, 2.0, 17.01], [-2.0, 4.01, 18.43], [2.0, 4.01, 18.43], [0.0, 0.0, 19.84], [0.0, 4.01, 19.84], [-0.01, 6.01, 21.25], [0.01, 2.01, 21.26], [-14.03, 18.02, 22.69], [-2.0, 2.05, 22.65], [-2.02, 4.01, 24.14], [2.0, 4.05, 24.03], [3.96, 4.0, 25.49], [0.04, 4.11, 25.49], [0.57, 2.04, 26.77], [-6.01, 7.99, 6.81], [-7.49, 8.01, 8.6], [-4.53, 8.02, 8.61], [-4.01, 10.02, 9.92], [-4.0, 6.01, 9.92], [-6.01, 10.04, 11.35], [-2.0, 9.99, 11.35], [-6.01, 8.01, 12.76], [-2.0, 8.01, 12.76], [-4.01, 4.01, 14.18], [-4.01, 8.01, 14.18], [-4.01, 10.02, 15.59], [-4.01, 6.01, 15.59], [-6.01, 10.02, 17.01], [-6.01, 6.01, 17.01], [-6.01, 8.01, 18.43], [-2.0, 8.01, 18.43], [-4.01, 4.01, 19.84], [-4.01, 8.01, 19.84], [-3.97, 10.02, 21.26], [-4.01, 6.01, 21.27], [-2.01, 5.99, 22.68], [-5.99, 6.02, 22.71], [-5.97, 8.08, 24.1], [-1.98, 7.99, 24.1], [-0.01, 7.92, 25.58], [-3.97, 8.05, 25.52], [-4.56, 6.02, 26.84], [-10.02, 12.0, 6.81], [-11.5, 12.02, 8.6], [-8.54, 12.02, 8.61], [-8.01, 14.03, 9.92], [-8.01, 10.02, 9.92], [-10.02, 14.05, 11.35], [-6.01, 14.0, 11.35], [-10.02, 12.02, 12.76], [-6.01, 12.02, 12.76], [-4.01, 12.02, 14.18], [-8.01, 12.02, 14.18], [-8.01, 14.03, 15.59], [-8.01, 10.02, 15.59], [-10.02, 14.03, 17.01], [-10.02, 10.02, 17.01], [-10.02, 12.02, 18.43], [-6.01, 12.02, 18.43], [-4.01, 12.02, 19.84], [-8.01, 12.02, 19.84], [-8.01, 14.02, 21.25], [-8.0, 10.01, 21.25], [-5.98, 10.04, 22.64], [-6.0, 13.98, 22.68], [-9.99, 12.01, 23.98], [-5.97, 11.96, 24.12], [-7.95, 8.15, 25.54], [-8.06, 11.94, 25.47], [-8.52, 10.04, 26.99], [-14.02, 16.01, 6.81], [-15.51, 16.03, 8.6], [-12.55, 16.03, 8.61], [-12.02, 18.03, 9.92], [-12.02, 14.03, 9.92], [2.0, 2.03, 11.35], [-10.02, 18.01, 11.35], [-14.03, 16.03, 12.76], [-10.02, 16.03, 12.76], [-12.02, 12.02, 14.18], [-12.02, 16.03, 14.18], [-12.02, 18.03, 15.59], [-12.02, 14.03, 15.59], [-14.03, 18.03, 17.01], [-14.03, 14.03, 17.01], [-14.03, 16.03, 18.43], [-10.02, 16.03, 18.43], [-12.02, 12.02, 19.84], [-12.02, 16.03, 19.84], [-12.04, 18.03, 21.25], [-12.04, 14.03, 21.26], [-10.02, 14.05, 22.67], [-10.05, 17.98, 22.67], [-14.07, 15.97, 24.08], [-10.05, 16.03, 24.15], [-11.94, 12.04, 25.45], [-12.1, 15.84, 25.54], [-11.58, 13.92, 26.99], [-1.93, 2.07, 50.87], [-1.78, 4.66, 49.9], [0.82, 4.73, 48.75], [-3.38, 3.76, 46.79], [-0.09, 3.18, 45.73], [-0.67, 6.44, 44.66], [-1.75, 2.17, 42.79], [-1.69, 4.78, 41.72], [0.93, 4.84, 40.66], [-3.35, 3.77, 38.79], [-0.09, 3.18, 37.72], [-0.67, 6.44, 36.66], [-1.75, 2.17, 34.79], [-1.69, 4.78, 33.72], [0.89, 4.93, 32.64], [-3.84, 4.06, 30.56], [-0.39, 2.7, 29.09], [-0.01, 5.97, 27.25], [-14.76, 14.89, 50.87], [1.42, 1.45, 49.9], [-12.01, 17.56, 48.75], [-0.17, 0.55, 46.79], [-12.91, 16.0, 45.73], [2.54, 3.23, 44.66], [-14.57, 14.99, 42.79], [1.51, 1.58, 41.72], [-11.89, 17.66, 40.66], [-0.15, 0.57, 38.79], [-12.91, 16.0, 37.72], [2.54, 3.23, 36.66], [-14.57, 14.99, 34.79], [1.51, 1.58, 33.72], [-11.93, 17.72, 32.62], [3.51, 4.33, 30.53], [-13.73, 16.38, 30.2], [-12.64, 18.01, 27.15], [-11.55, 11.69, 50.87], [-11.4, 14.28, 49.9], [-8.8, 14.35, 48.75], [-13.0, 13.38, 46.79], [-9.71, 12.8, 45.73], [-10.29, 16.06, 44.66], [-11.37, 11.79, 42.79], [-11.31, 14.4, 41.72], [-8.68, 14.45, 40.66], [-12.97, 13.39, 38.79], [-9.71, 12.8, 37.72], [-10.29, 16.06, 36.66], [-11.37, 11.79, 34.79], [-11.31, 14.4, 33.72], [-8.7, 14.32, 32.44], [-12.93, 13.85, 30.77], [-9.37, 12.56, 29.98], [-9.74, 17.07, 28.15], [-8.35, 8.48, 50.87], [-8.19, 11.07, 49.9], [-5.59, 11.15, 48.75], [-9.79, 10.17, 46.79], [-6.5, 9.59, 45.73], [-7.08, 12.85, 44.66], [-8.16, 8.58, 42.79], [-8.1, 11.2, 41.72], [-5.48, 11.25, 40.66], [-9.76, 10.18, 38.79], [-6.5, 9.59, 37.72], [-7.08, 12.85, 36.66], [-8.16, 8.58, 34.79], [-8.1, 11.2, 33.72], [-5.45, 11.11, 32.72], [-9.67, 10.0, 30.68], [-6.33, 10.54, 28.35], [-7.84, 13.99, 27.04], [-5.14, 5.28, 50.87], [-4.99, 7.87, 49.9], [-2.39, 7.94, 48.75], [-6.58, 6.96, 46.79], [-3.3, 6.39, 45.73], [-3.87, 9.64, 44.66], [-4.96, 5.38, 42.79], [-4.9, 7.99, 41.72], [-2.27, 8.04, 40.66], [-6.56, 6.98, 38.79], [-3.3, 6.39, 37.72], [-3.87, 9.64, 36.66], [-4.96, 5.38, 34.79], [-4.9, 7.99, 33.72], [-2.19, 8.22, 32.51], [-7.01, 8.83, 30.4], [-3.69, 6.43, 29.27], [-3.32, 10.03, 27.23]], "largest_force_eV_per_A": 0.032}, "notes_on_the_results": {"warnings": ["The slab of AlAs carries a field, by which its levels are put 0.16 eV higher at the interface than in its middle. The values are less sure for that.", "Alone, the slab of AlAs has states deep in its gap, as a face that isn't fully reconstructed does. Its bare levels, the dipole and the work may therefore be far from a real surface's, and so may the line-up where the crystals hardly bond.", "The joined cell has next to no gap in r²SCAN, so the offsets depend on how the states there are filled.", "The joined cell has rearranged, moving an atom of Te in Te by 2.1 Å, and another search could end elsewhere.", "The crystals have begun to react or mix, and the values include that. These atoms have lost at least half of their shortest bonds to their own crystal, and are bonded to the other: 2 Te of Te (from Te to As) and 3 Te of Te (from Te to Al)."]}, "run_times": ["structure search with the learned potential PET-MAD and D3 (202 atoms): 548 s on 16 vCPUs (AMD EPYC).", "r²SCAN+rVV10 potentials and edges of a bulk crystal in our DFT code, 2 runs (2 to 3 atoms): 4 s each on 16 vCPUs (AMD EPYC).", "HSE06 band edges of a bulk crystal in our DFT code, 2 runs (2 to 3 atoms): 6 to 7 s each on 16 vCPUs (AMD EPYC).", "r²SCAN+rVV10 relaxation of a slab in our DFT code, 5 runs (90 to 202 atoms): 174 to 2,561 s each on 16 vCPUs (AMD EPYC, Intel Xeon).", "r²SCAN+rVV10 single point of a slab in our DFT code, 5 runs (90 to 202 atoms): 98 to 515 s each on 16 vCPUs (AMD EPYC, Intel Xeon)."]}